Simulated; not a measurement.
{"formula": "MgTeO3", "space_group": "Pnma", "property": "elastic stiffness", "method": {"name": "r²SCAN, from the stresses under strains of about 1% with the atoms relaxed, at 0 K", "program": "dft", "known_error": "In our tests of r²SCAN on semiconductors and insulators without moments, the bulk modulus was typically 6% from the measured one (167 crystals), and the shear modulus 4%, mostly too high (57)."}, "notes": ["The constants are the independent ones, in Voigt's notation, with x along a and y in the plane of a and b.", "The first three moduli are a polycrystal's, as Hill's means of Reuss's and Voigt's bounds, and they give the sound speeds and the Debye temperature. The hydrostatic bulk modulus is a single crystal's, in the limit of zero pressure. The minimum conductivity is Cahill's estimate of what vibrations alone would carry in the same solid fully disordered, at high temperature, and isn't the crystal's.", "An elastically stable crystal can still have unstable vibrations.", "The values leave out spin–orbit coupling.", "The remaining notes are on the crystal's structure and ground state.", "The gap in r²SCAN is typically 20 to 30% too narrow, by our tests."], "caution": "The crystal's structure or ground state is in some doubt; see the notes after the results.", "structure": {"cell": {"a": 5.999, "b": 7.641, "c": 5.292}, "sites": [["Mg", "4a", 0, 0, 0], ["Te", "4c", 0.009, 0.25, 0.4871], ["O", "4c", 0.4477, 0.25, 0.6604], ["O", "8d", 0.1814, 0.5672, 0.6413]], "relaxed_in": "r²SCAN", "starting_structure": "a guess, made by putting other elements into another crystal's structure, and relaxing or resizing it with learned potentials"}, "values": {"bulk_modulus_GPa": 93.8, "shear_modulus_GPa": 63.4, "young_modulus_GPa": 155, "poisson_ratio": 0.22, "elastically_stable": true, "elastic_constants_GPa": {"C11": 184, "C12": 49.6, "C13": 51.5, "C22": 150, "C23": 67.9, "C33": 174, "C44": 90.5, "C55": 54.0, "C66": 67.9}, "density_g_per_cm3": 5.47, "hydrostatic_bulk_modulus_GPa": 93.6, "bulk_modulus_bounds_GPa": [93.6, 94.0], "shear_modulus_bounds_GPa": [61.8, 65.1], "universal_anisotropy_index": 0.27, "bulk_over_shear_modulus": 1.48, "young_moduli_along_x_y_z_GPa": [161, 119, 138], "linear_compressibilities_along_x_y_z_per_TPa": [3.46, 4.1, 3.13], "longitudinal_sound_speed_km_per_s": 5.71, "transverse_sound_speed_km_per_s": 3.4, "mean_sound_speed_km_per_s": 3.77, "debye_temperature_K": 488, "minimum_lattice_thermal_conductivity_W_per_m_K": 1.3}, "ground_state": {"method": "r²SCAN", "program": "dft", "energy_above_hull_meV_per_atom": 62, "magnetic_order": "none"}, "notes_on_the_results": {"notes": ["The remaining notes are on the crystal's structure and ground state.", "Only estimates put some other structures of this formula higher, so one may still be lower. They rest partly on a stored DFT result in the DFT code's r²SCAN+rVV10, shifted by a fit to the scale of the DFT code's r²SCAN, and partly on a structure that a learned potential relaxed, and DFT didn't."]}, "run_times": {"this_property": ["r²SCAN relaxation in a fixed cell for the elastic constants, 7 runs (20 atoms, 72 k-points): from 9 s (2 steps) to 17 s (5 steps) on 16 vCPUs (AMD EPYC), summing to 95 s."]}}